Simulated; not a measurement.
{"reaction": "Ga(C2H5)3 + Si2H6 → Ga(C2H5)2(SiH3) + SiH3CH2CH3", "what": "Silylation in the gas: C2H5 on Ga changes places with SiH3 on the Si of Si2H6.", "about": "One reaction of two uncharged molecules in the gas. The first is a precursor for atomic layer or chemical vapour deposition, a fragment of one or the product of its earlier exchanges, and the other a co-reactant, etchant, by-product or radical that it may meet. Such reactions run where doses overlap, and are only analogues of those on a surface. The reaction was listed by rule, so the same pair may react faster in another way, and its molecules may never have been made. Each is taken as a monomer, though some, such as BH3 and many of Al's, dimerise. Formulas show which atoms are joined, and no multiple bonds.", "method": {"program": "PySCF 2.15.1, in Gaussian basis sets with density fitting. Elements beyond Kr have scalar-relativistic core potentials, and lighter ones no relativity.", "search": "The learned potential OrbMol-v2 searched each molecule's shapes, conformers and spins. It sought the path from random guesses with the bonds half made, and by drawing the free molecules together, and followed each saddle down on both sides. Isomers of one complex are taken to interconvert freely.", "structures": "The lowest few forms of each molecule and the lowest path's saddles were relaxed in ωB97X-D3(BJ), in def2-TZVP with def2-SVP on C and H. So were that path's intermediates, and the reactants' complex and the deepest one where the potential binds them by over 34 kJ/mol, in one whole spin. That functional also gave the harmonic vibrations (by finite differences), the dipoles, the Mayer bond orders and the Hirshfeld charges, whose free atoms are spherical, spin-restricted Hartree–Fock ones.", "energies": "Single points on those structures in def2-TZVPD, with no counterpoise correction. ωB97M-V is the main method, and each molecule has the spin that is lowest in it. Open shells are unrestricted, and so is a singlet saddle, pair's complex or molecule with a partly filled d shell, where ωB97X-D3(BJ) finds that lower. Those states were tested for stability only in that functional, from which the others start. The d⁰ molecules of Cr, Ru and Os were tested too, unless a doubt says otherwise, but are taken as open shells only where all four functionals prefer that by 8 kJ/mol or more, since exact exchange favours it. Other singlet molecules are restricted and untested. r²SCAN has no exact exchange, and usually puts barriers too low. Spin–orbit coupling is left out, but for the levels of free O, OH and halogen atoms, which are from separate first-order PBE0 runs in our DFT code.", "CCSD(T)": "On restricted Hartree–Fock orbitals with a frozen core, in def2-TZVPP, plus MP2's change on going to def2-QZVPP. It isn't extrapolated to a complete basis. Transition metals' outer s and p shells, and the d shells of Ga to Br and In to I, are correlated in these valence bases with no counterpoise correction, which overbinds their saddles and complexes (by up to 26 kJ/mol, or 39%, in a few tests in MP2).", "thermal_terms": "Ideal gases at 1 bar, of rigid rotors with unscaled harmonic vibrations, each in one conformer. The entropy of modes under about 100 cm⁻¹ is damped by Grimme's formula. All the methods share these terms.", "rates": "Transition-state theory from the free reactants over each saddle, with Eckart's tunnelling. That is in series with their meeting, as hard spheres 5 Å across, and with the products' parting, by detailed balance with such a meeting (or for a single product, with its falling apart at kT/h). They're forward rates, in the limit of high pressure, with any complex in a steady state. An error of 10 kJ/mol changes one eightfold at 300 °C. The shared entropies' error can be tenfold too, and isn't in the spread."}, "known_errors": ["Against measurements on small molecules, ωB97M-V missed three of our five marks. Its reaction enthalpies are off by 7 kJ/mol on average (8%) in 27 cases with no transition metal, which passed, and by 20 (24%) in 14 with one, which missed. Its 16 rates of abstraction are off threefold on average, which passed. Its 12 other rates are off twentyfold, and their changes between like cases by 106%, which missed. The worst are its only two of transition metals: Ti(NMe2)4 with NH3 is ten million times too slow, for no known reason, and Fe(CO)4 with H2, which changes spin, 20,000 times too fast. Its 20 activation energies are off by 7 kJ/mol (42%), which missed. In that order CCSD(T), which lacks that Ti case, is off by 6%, 16%, elevenfold, eightfold and 21%. Four more cases have no calculated rate. Nearly all the rates are of silanes and germanes, and none is of Mo, W, Ru, Rh or Ir, nor of an exchange between centres, a silylation, an addition to an oxo or a transfer of O.", "In 47 random cases with a rate, most of them small, a separate search from other random starts gave one over ten times higher in 1 (2%), by 300,000 times, and over ten times lower in 2.", "DFT refines only the potential's lowest saddle for a stage, unless that fails. "], "molecules": {"Ga(C2H5)3": {"spin": "singlet", "reacting_bonds": ["Ga–C 1.98 Å, order 1.01"], "charges_e": ["Ga +0.50"], "dipole_D": 0.0, "symmetry_number": 3}, "Si2H6": {"spin": "singlet", "reacting_bonds": ["Si–Si 2.33 Å, order 0.95"], "charges_e": ["Si +0.20"], "dipole_D": 0.0, "symmetry_number": 6}, "Ga(C2H5)2(SiH3)": {"spin": "singlet", "reacting_bonds": ["Ga–Si 2.41 Å, order 0.94"], "charges_e": ["Ga +0.42"], "dipole_D": 1.28, "symmetry_number": 1}, "SiH3CH2CH3": {"spin": "singlet", "reacting_bonds": ["Si–C 1.87 Å, order 1.06"], "charges_e": ["Si +0.30"], "dipole_D": 0.87, "symmetry_number": 1}}, "reaction_enthalpy_at_298_K_kJ_mol": {"ωB97M-V": -30.0, "PW6B95-D3(BJ)": -28.6, "PBE0-D3(BJ)": -27.5, "r²SCAN-D4": -27.3, "CCSD(T)": -23.5, "range": "6.5 kJ/mol, 24% of their mean size", "signs": "agree"}, "of_which_zero_point_kJ_mol": 2.8, "reaction_entropy_at_298_K_J_mol_K": 22.3, "ωB97M-V_reaction_free_energy_at_1_bar_kJ_mol": {"100 °C": -38.3, "200 °C": -40.5, "300 °C": -42.6, "400 °C": -44.7}, "paths": [{"whole_spin": "singlet", "tries": 208, "path": "The lowest found. A lower one may exist.", "stages": [{"saddle_between": "the reactants' complex and the products' complex, by descents on the potential, whose saddle is like this one", "imaginary_mode_cm-1": "235i", "enthalpy_over_the_free_reactants_at_298_K_kJ_mol": {"ωB97M-V": 125.0, "PW6B95-D3(BJ)": 111.8, "PBE0-D3(BJ)": 109.6, "r²SCAN-D4": 105.8, "range": "19.2 kJ/mol, 17% of their mean size", "signs": "agree"}, "of_which_zero_point_kJ_mol": 13.4, "entropy_at_298_K_J_mol_K": -191.1, "parting": ["Ga–C 2.16 Å, order 0.56", "Si–Si 2.69 Å, order 0.48"], "forming": ["Ga–Si 2.53 Å, order 0.51", "Si–C 2.31 Å, order 0.43"], "other_bonds_between_the_two": ["Ga–Si 2.46 Å, order 0.40"], "charge_on_the_first_reactants_atoms_e": 0.03, "structure_Å": "Ga 0.00 0.00 0.00; C 0.75 -2.01 -0.18; H 0.26 -2.98 -0.35; H 1.07 -1.72 -1.20; C 1.96 -2.17 0.74; H 1.65 -2.28 1.79; H 2.56 -3.06 0.48; H 2.63 -1.30 0.69; C -1.48 0.35 -1.29; H -1.53 1.44 -1.42; H -2.45 0.05 -0.87; C -1.24 -0.34 -2.64; H -2.02 -0.11 -3.37; H -1.22 -1.44 -2.53; H -0.27 -0.04 -3.08; C 1.63 1.11 0.00; H 2.26 0.78 -0.85; H 2.22 0.94 0.91; C 1.29 2.60 -0.15; H 0.71 2.80 -1.07; H 0.67 2.95 0.70; H 2.19 3.23 -0.18; Si -1.24 -1.89 0.98; H -2.44 -1.36 1.72; H -0.63 -2.89 1.89; H -1.89 -2.48 -0.22; Si -0.72 0.33 2.40; H 0.35 1.30 2.79; H -0.76 -0.69 3.48; H -2.01 1.05 2.35"}]}], "rates": {"°C": [100, 200, 300, 400], "log10_rate_constant_cm3_per_molecule_and_s": {"ωB97M-V": [-33.8, -29.9, -27.3, -25.5], "PW6B95-D3(BJ)": [-32.0, -28.5, -26.1, -24.5], "PBE0-D3(BJ)": [-31.7, -28.2, -25.9, -24.3], "r²SCAN-D4": [-31.2, -27.8, -25.6, -24.0], "range": [2.6, 2.1, 1.7, 1.5]}, "ωB97M-V_log10_chance_per_collision": [-24.4, -20.5, -17.9, -16.1], "ωB97M-V_limited_at_300_°C_by": "a saddle", "ωB97M-V_tunnelling_factor_at_the_highest_saddle": [1.0, 1.0, 1.0, 1.0]}, "run_times": ["search over shapes, conformers and spins, with the learned potential OrbMol-v2, 4 runs (8 to 22 atoms): 15 to 65 s each on 4 vCPUs (AMD EPYC, Intel Xeon).", "ωB97X-D3(BJ) relaxations and vibrations, and single points in four functionals, in PySCF, 2 runs (19 to 22 atoms): 834 to 920 s each on 8 vCPUs (AMD EPYC, Intel Xeon).", "ωB97X-D3(BJ) relaxations and vibrations, and single points in four functionals, in PySCF, 2 runs (8 to 11 atoms): 60 to 109 s each on 4 vCPUs (AMD EPYC).", "search for a reaction's path, with the learned potential OrbMol-v2, 2 runs (30 atoms): 1,661 to 2,347 s each on 16 vCPUs (AMD EPYC).", "ωB97X-D3(BJ) saddle search and vibrations, and single points in four functionals, in PySCF (30 atoms): 2,045 s on 16 vCPUs (AMD EPYC).", "CCSD(T) in a triple-zeta basis, and MP2 in that and a quadruple-zeta one, in PySCF (22 atoms): 4,328 s on 32 vCPUs (AMD EPYC).", "CCSD(T) in a triple-zeta basis, and MP2 in that and a quadruple-zeta one, in PySCF (8 atoms): 59 s on 4 vCPUs (AMD EPYC).", "CCSD(T) in a triple-zeta basis, and MP2 in that and a quadruple-zeta one, in PySCF (19 atoms): 1,956 s on 16 vCPUs (AMD EPYC).", "CCSD(T) in a triple-zeta basis, and MP2 in that and a quadruple-zeta one, in PySCF (11 atoms): 120 s on 8 vCPUs (AMD EPYC)."]}